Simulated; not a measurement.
{"material": "Fm-3m ScAs(100) on Fm-3m NiO(100)", "family": "metals on semiconductors and insulators", "design": {"substrate": "NiO", "film": "ScAs", "fit": 1}, "method": "One abrupt interface between two stoichiometric slabs in vacuum, at 0 K, with the film strained to the substrate. Indices are on the axes of each space group's standard setting. Each crystal was relaxed beforehand in r²SCAN+rVV10 in VASP. The learned potential PET-MAD ranked its faces and endings, and with D3 chose the arrangement, and but for magnetic metals and some other magnets set the film's thinning and inner displacements and each slab's far face, which DFT holds as they are. r²SCAN+rVV10 in our DFT code (PAW, 480 eV, dipole correction) relaxed up to 6 Å on each side of the interface, and the same atoms of each slab alone, for up to three pairs of endings. The values are those of the pair with the highest work of separation less the cost of its two cuts, which is the potential's less what the bare slabs gain in DFT. Band edges are those of the unstrained bulk crystals in HSE06, plus any spin–orbit shift from r²SCAN in VASP, lined up by the atoms' potentials in each slab's middle, and followed to the interface along any field there.", "check_against_measurements": {"summary": "The barriers were compared with published measurements on 249 pairs, whatever face was measured and with a pair's two barriers related by its measured gap, and were 0.45 eV off for electrons and 0.53 for holes (root mean square), with the largest misses on wide gaps. Their differences between two substrates under one metal beat predicting none, though for electrons only narrowly without the gaps of over 5 eV, but those between two metals on one substrate didn't: they were 0.44 eV off against 0.38, though 70% of those measured at 0.2 eV or more had the right sign. The works were compared with those of 62 pairs, mostly from liquid drops on ceramics or glass and then raised by 28% (the median by which the solid metals' calculated surface energies exceed their liquids' measured surface tensions), and were 0.76 J/m² too high on average, most of all on nitrides, SiC and diamond, and their differences were worse than predicting none (1.04 against 0.54 J/m²). The dipole is unchecked. Where two metals' barriers were calculated to differ by 0.65 eV or more, the measured difference was typically a third of that, so a ranking of metals is the calculation's, and may not hold in real contacts. The 25 electron barriers that were calculated at 0.6 eV or less, with 1.5 eV or more for holes, were 0.5 eV too low on average. About a fifth of the library was added after this comparison: most of its magnets, ordered alloys and semimetals, every crystal of over 24 atoms, and those with Pr, Nd or a noble gas. Eleven electron barriers with those metals, seven of them Cr's, were then 0.77 eV off, or 0.43 without Cr on BN, which was 2.2 eV too low. Three more were stopped unfinished.", "properties": {"electron barrier": {"bar": "missed, with an error in a change of substrate of 0.63 eV, against a bar of 0.40 and 1.31 for predicting no change", "least_change_taken_as_resolved": "0.65 eV"}, "hole barrier": {"bar": "missed, with an error in a change of substrate of 0.80 eV, against a bar of 0.40 and 1.71 for predicting no change", "least_change_taken_as_resolved": "0.8 eV"}}, "failed": {"a barrier's change between two metals on one substrate": "an error of 0.44 eV, against a bar of 0.40 and 0.38 for predicting no change", "work of separation": "an error in a change of 1.04 J/m², against a bar of 0.45 and 0.54 for predicting no change"}}, "known_limit": "Against measurements of liquid metals on crystals with a gap, this method's works of separation did worse than predicting no change. They are those of ideal, clean faces, and can be many times the measured ones, above all on diamond, SiC and nitrides. Our DFT code often warns that a k-mesh, which is shifted off Γ, lacks the crystal's symmetry. For 107 bulk crystals with that warning, the HSE06 gaps were within 0.1 eV of VASP's. Its effect on the slabs is untested.", "warnings": ["HSE06 can miss a magnet's gap by over 1 eV. It makes those of iron(III)'s and chromium(III)'s oxides too wide, and those of manganese(II)'s compounds too narrow.", "Nothing tests how far the two crystals would react in time, or whether this interface could be grown. Other faces, endings or oxygen contents can give very different values."], "caution": "Some of these results are doubtful; see the notes after them.", "substrate": {"formula": "NiO", "space_group": "Fm-3m", "lattice_lengths_A": [4.149, 4.149, 4.149], "face": "(100)", "cells_in_the_ending": 1, "outer_planes_before_relaxing": "Ni₂O₂, Ni₂O₂ at 2.1 Å", "on_the_relaxed_bare_face": "each element's outermost atom lies at a depth of 0.0 Å for O and 0.0 Å for Ni", "space_group_note": "The group is that without the spins. The cell was relaxed in a magnetic order of lower symmetry.", "hse06_gap_eV": 4.63, "r2scan_rvv10_gap_without_spin_orbit_coupling_eV": 2.4, "spin_orbit_coupling_included": false, "bare_ionisation_energy_eV": 6.06, "bare_electron_affinity_eV": 1.43}, "film": {"formula": "ScAs", "space_group": "Fm-3m", "lattice_lengths_A": [5.47, 5.47, 5.47], "face": "(100)", "cells_in_the_ending": 1, "outer_planes_before_relaxing": "ScAs, ScAs at 2.7 Å", "on_the_relaxed_bare_face": "each element's outermost atom lies at a depth of 0.0 Å for As and 0.2 Å for Sc", "note": "The lattice lengths are the unstrained crystal's, and the bare levels the strained film's.", "bare_work_function_eV": 4.35}, "fit": "5 cells of ScAs(100) on 4 of NiO(100), with [031] along [001], in 68.9 Å² and 194 atoms; the film is strained by −4.0% and −4.1% in the plane and +1.7% along its normal", "values": {"electron_barrier_eV": 2.74, "hole_barrier_eV": 1.89, "work_of_separation_J_per_m2": 1.0, "shortest_distance_across_A": 2.08, "interface_dipole_eV": 0.18}, "standard_errors": {}, "definitions": {"electron_barrier_eV": "The substrate's conduction edge less the Fermi level.", "hole_barrier_eV": "The Fermi level less the substrate's valence edge.", "work_of_separation_J_per_m2": "The energy to part the interface into two relaxed slabs, with the film still strained.", "shortest_distance_across_A": "The shortest distance between an atom of the substrate and one of the film.", "interface_dipole_eV": "How far joining raises the film's levels against the substrate's, from where a common vacuum level puts them."}, "search": ["the learned potential PET-MAD, with D3's dispersion, relaxed 32 placings, and has a work of separation of 0.78 J/m² for this one", "NiO ends, before relaxing and in one cell of its face, in Ni₂O₂, Ni₂O₂ at 2.1 Å", "ScAs ends, before relaxing and in one cell of its face, in ScAs, ScAs at 2.7 Å", "the potential has no spin, and was given Mg in place of Ni"], "other_endings": [], "bonding": "shortest distance across 2.08 Å (Sc–O, the film's atom first); contacts within 1.17 times their covalent radii and 0.7 Å of both atoms' shortest: Sc–O 1.5 per nm² at 2.08 Å, As–Ni 5.8 per nm² at 2.70–2.71 Å, Sc–Ni 5.8 per nm² at 3.14 Å", "magnetism": ["bulk NiO is antiferromagnetic, with 1.6 µB on Ni, which came lowest from 3 collinear starts in VASP's r²SCAN before it was relaxed, by 170 meV for each magnetic atom; longer and non-collinear orders weren't tried, and the real crystal's may differ", "in our DFT code's spheres, which differ from VASP's, its magnetic atoms nearest the interface have 1.5 µB on Ni, against 1.6 µB on Ni at the bare face; inside the slab they have 1.6 µB on Ni", "NiO's cells are counted as magnetic ones, and its slab's moments needn't cancel", "with spins started as in the bulk, the joined cell has 0.0 µB, and its parts 0.0"], "moments_of_the_structures_atoms_bohr_magnetons": [1.56, 0.06, -1.56, -0.06, 1.58, -0.03, -1.58, 0.03, 1.56, -0.0, -1.57, 0.0, 1.57, -0.0, -1.57, 0.0, 1.57, -0.0, -1.57, 0.0, 1.57, 0.0, -1.57, -0.0, 1.56, -0.01, -1.57, 0.0, 1.55, 0.01, -1.56, -0.04, 1.51, -0.05, -1.5, 0.06, 1.56, 0.06, -1.56, -0.06, 1.58, -0.03, -1.58, 0.03, 1.56, -0.0, -1.57, 0.0, 1.57, -0.0, -1.57, 0.0, 1.57, -0.0, -1.57, 0.0, 1.57, 0.0, -1.57, -0.0, 1.56, -0.0, -1.57, 0.01, 1.56, 0.01, -1.54, -0.04, 1.5, -0.06, -1.5, 0.06, 1.56, 0.06, -1.56, -0.06, 1.58, -0.03, -1.58, 0.03, 1.57, -0.0, -1.57, 0.0, 1.57, -0.0, -1.57, 0.0, 1.57, 0.0, -1.57, 0.0, 1.57, 0.0, -1.57, 0.0, 1.57, -0.01, -1.56, -0.02, 1.57, 0.04, -1.57, -0.01, 1.52, -0.03, -1.52, 0.04, 1.56, 0.06, -1.56, -0.06, 1.58, -0.03, -1.58, 0.03, 1.57, -0.0, -1.57, 0.0, 1.57, -0.0, -1.57, 0.0, 1.57, -0.0, -1.57, 0.0, 1.57, 0.0, -1.57, -0.0, 1.57, -0.01, -1.56, 0.01, 1.55, 0.04, -1.56, -0.01, 1.52, -0.05, -1.52, 0.06, 0.0, -0.0, 0.0, 0.0, 0.0, -0.0, 0.01, 0.0, 0.01, 0.03, -0.0, -0.0, 0.0, 0.0, -0.0, -0.0, 0.01, -0.0, -0.0, 0.01, -0.0, 0.0, -0.0, -0.0, -0.0, 0.0, -0.02, 0.0, -0.0, -0.03, -0.0, -0.0, -0.0, 0.0, -0.0, 0.0, -0.0, -0.0, 0.01, 0.0, -0.0, 0.0, -0.0, -0.0, -0.0, 0.0, -0.01, -0.0, -0.02, -0.01], "structure": {"cell_A": [[5.873, 5.862, 0.0], [-5.873, 5.862, 0.0], [0.0, 0.0, 44.8]], "symbols": "Ni O Ni O Ni O Ni O Ni O Ni O Ni O Ni O Ni O Ni O Ni O Ni O Ni O Ni O Ni O Ni O Ni O Ni O Ni O Ni O Ni O Ni O Ni O Ni O Ni O Ni O Ni O Ni O Ni O Ni O Ni O Ni O Ni O Ni O Ni O Ni O Ni O Ni O Ni O Ni O Ni O Ni O Ni O Ni O Ni O Ni O Ni O Ni O Ni O Ni O Ni O Ni O Ni O Ni O Ni O Ni O Ni O Ni O Ni O Ni O Ni O Ni O Ni O Ni O Ni O Ni O Ni O Ni O Ni O Ni O Ni O Ni O Sc As Sc As Sc As Sc As Sc As Sc As Sc As Sc As Sc As Sc As Sc As Sc As Sc As Sc As Sc As Sc As Sc As Sc As Sc As Sc As Sc As Sc As Sc As Sc As Sc As", "substrate_atoms": 144, "positions_from_the_learned_potential_A": [[2.93, 5.84, 6.87], [-1.47, 7.3, 6.85], [-2.94, 8.77, 6.87], [-1.47, 10.24, 6.85], [-1.47, 7.3, 8.97], [-2.94, 8.77, 8.99], [-1.47, 10.23, 8.97], [2.93, 5.84, 8.98], [-2.94, 8.77, 11.07], [-1.47, 10.23, 11.09], [2.94, 5.84, 11.07], [-1.47, 7.3, 11.09], [-1.47, 10.23, 13.18], [2.94, 5.84, 13.18], [-1.47, 7.3, 13.18], [-2.94, 8.77, 13.18], [2.94, 5.84, 15.25], [-1.47, 7.31, 15.25], [-2.94, 8.77, 15.25], [-1.47, 10.24, 15.25], [-1.47, 7.31, 17.33], [-2.94, 8.78, 17.33], [-1.47, 10.24, 17.33], [2.94, 5.85, 17.33], [-2.93, 8.78, 19.44], [-1.47, 10.24, 19.42], [2.94, 5.84, 19.44], [-1.46, 7.32, 19.42], [-1.47, 10.25, 21.55], [2.91, 5.87, 21.55], [-1.45, 7.33, 21.56], [-2.93, 8.79, 21.49], [-2.93, 5.88, 23.61], [-1.48, 7.36, 23.62], [2.9, 2.92, 23.61], [-1.46, 10.24, 23.59], [-0.0, 5.84, 6.87], [-4.41, 7.3, 6.85], [-0.0, 2.91, 6.87], [1.47, 4.37, 6.85], [-4.41, 7.3, 8.97], [-0.0, 2.91, 8.99], [1.47, 4.37, 8.97], [-0.0, 5.84, 8.98], [-0.0, 2.91, 11.07], [1.47, 4.37, 11.09], [-0.0, 5.84, 11.07], [-4.41, 7.3, 11.09], [1.47, 4.37, 13.18], [0.0, 5.84, 13.18], [-4.4, 7.3, 13.18], [0.0, 2.91, 13.18], [0.0, 5.84, 15.25], [-4.4, 7.31, 15.25], [0.0, 2.91, 15.25], [1.47, 4.38, 15.25], [-4.4, 7.31, 17.33], [0.0, 2.92, 17.33], [1.47, 4.38, 17.33], [0.0, 5.85, 17.33], [-0.0, 2.92, 19.44], [1.47, 4.39, 19.41], [-0.0, 5.85, 19.44], [-4.4, 7.31, 19.4], [1.46, 4.4, 21.56], [0.02, 5.88, 21.55], [-4.4, 7.31, 21.5], [-0.01, 2.92, 21.49], [-5.83, 5.84, 23.61], [-4.4, 7.31, 23.5], [0.0, 2.88, 23.61], [1.43, 4.37, 23.62], [-0.0, 11.7, 6.87], [1.47, 7.3, 6.85], [-0.0, 8.77, 6.87], [1.47, 10.24, 6.85], [1.47, 7.3, 8.97], [-0.0, 8.77, 8.99], [1.47, 10.23, 8.97], [-0.0, 11.7, 8.98], [-0.0, 8.77, 11.07], [1.47, 10.23, 11.09], [-0.0, 11.7, 11.07], [1.47, 7.3, 11.09], [1.47, 10.23, 13.18], [0.0, 11.7, 13.18], [1.47, 7.3, 13.18], [0.0, 8.77, 13.18], [0.0, 11.7, 15.25], [1.47, 7.31, 15.25], [0.0, 8.77, 15.25], [1.47, 10.24, 15.25], [1.47, 7.31, 17.33], [0.0, 8.78, 17.33], [1.47, 10.24, 17.33], [0.0, 11.71, 17.33], [0.0, 8.78, 19.44], [1.47, 10.24, 19.41], [0.0, 11.71, 19.44], [1.47, 7.31, 19.41], [1.49, 10.23, 21.56], [0.0, 11.7, 21.49], [1.47, 7.31, 21.49], [0.03, 8.76, 21.55], [-0.05, 5.83, 23.78], [1.47, 7.31, 24.17], [-0.02, 8.84, 23.78], [-4.36, 4.4, 23.62], [-2.94, 5.84, 6.87], [4.4, 7.3, 6.85], [2.93, 8.77, 6.87], [-1.47, 4.37, 6.85], [4.4, 7.3, 8.97], [2.93, 8.77, 8.99], [-1.47, 4.37, 8.97], [-2.94, 5.84, 8.98], [2.94, 8.77, 11.07], [-1.47, 4.37, 11.09], [-2.94, 5.84, 11.07], [4.4, 7.3, 11.09], [-1.47, 4.37, 13.18], [-2.94, 5.84, 13.18], [4.4, 7.3, 13.18], [2.94, 8.77, 13.18], [-2.94, 5.84, 15.25], [4.4, 7.31, 15.25], [2.94, 8.77, 15.25], [-1.47, 4.38, 15.25], [4.4, 7.31, 17.33], [2.94, 8.78, 17.33], [-1.47, 4.38, 17.33], [-2.94, 5.85, 17.33], [2.94, 8.78, 19.44], [-1.47, 4.38, 19.42], [-2.93, 5.85, 19.44], [4.4, 7.31, 19.41], [-1.47, 4.38, 21.55], [-2.92, 5.85, 21.49], [4.39, 7.3, 21.56], [2.92, 8.75, 21.55], [2.96, 5.79, 23.78], [4.42, 7.27, 23.62], [-2.87, 2.94, 23.78], [-1.46, 4.38, 23.59], [-2.06, 8.48, 37.73], [-0.88, 6.13, 37.95], [-0.88, 6.13, 35.08], [-2.06, 8.48, 35.05], [-2.05, 8.48, 32.3], [-0.88, 6.13, 32.3], [-0.86, 6.14, 29.51], [-2.06, 8.48, 29.57], [-2.05, 8.45, 26.95], [-0.89, 6.1, 26.65], [1.47, 7.31, 37.73], [2.64, 4.96, 37.95], [2.64, 4.96, 35.08], [1.47, 7.3, 35.05], [1.47, 7.3, 32.3], [2.64, 4.96, 32.3], [2.64, 4.99, 29.51], [1.47, 7.3, 29.46], [1.47, 7.31, 26.39], [2.68, 4.96, 26.65], [-3.23, 4.96, 37.73], [-2.05, 2.62, 37.95], [-2.06, 2.61, 35.08], [-3.23, 4.96, 35.05], [-3.23, 4.96, 32.3], [-2.05, 2.61, 32.3], [-2.08, 2.61, 29.51], [-3.23, 4.96, 29.57], [-3.27, 4.96, 26.95], [-2.05, 2.66, 26.65], [0.29, 3.79, 37.73], [-4.4, 7.31, 37.95], [-4.4, 7.3, 35.08], [0.29, 3.79, 35.05], [0.29, 3.79, 32.3], [-4.4, 7.3, 32.3], [-4.41, 7.3, 29.54], [0.29, 3.78, 29.57], [0.32, 3.8, 26.95], [-4.41, 7.31, 26.6], [4.99, 6.13, 37.73], [0.29, 9.65, 37.95], [0.29, 9.65, 35.08], [4.99, 6.13, 35.05], [4.99, 6.13, 32.3], [0.29, 9.65, 32.3], [0.3, 9.62, 29.51], [4.99, 6.13, 29.57], [4.98, 6.17, 26.95], [0.25, 9.65, 26.65]], "relaxed_positions_A": [[2.93, 5.84, 6.87], [-1.47, 7.3, 6.85], [-2.94, 8.77, 6.87], [-1.47, 10.24, 6.85], [-1.47, 7.3, 8.97], [-2.94, 8.77, 8.99], [-1.47, 10.23, 8.97], [2.93, 5.84, 8.98], [-2.94, 8.77, 11.07], [-1.47, 10.23, 11.09], [2.94, 5.84, 11.07], [-1.47, 7.3, 11.09], [-1.47, 10.23, 13.18], [2.94, 5.84, 13.18], [-1.47, 7.3, 13.18], [-2.94, 8.77, 13.18], [2.94, 5.84, 15.25], [-1.47, 7.31, 15.25], [-2.94, 8.77, 15.25], [-1.47, 10.24, 15.25], [-1.47, 7.31, 17.33], [-2.94, 8.78, 17.33], [-1.47, 10.24, 17.33], [2.94, 5.85, 17.33], [-2.94, 8.79, 19.4], [-1.47, 10.25, 19.41], [2.93, 5.85, 19.43], [-1.46, 7.32, 19.41], [-1.47, 10.26, 21.48], [2.9, 5.87, 21.55], [-1.45, 7.36, 21.51], [-2.94, 8.81, 21.46], [-2.91, 5.94, 23.51], [-1.51, 7.43, 23.55], [2.87, 2.97, 23.51], [-1.46, 10.26, 23.47], [-0.0, 5.84, 6.87], [-4.41, 7.3, 6.85], [-0.0, 2.91, 6.87], [1.47, 4.37, 6.85], [-4.41, 7.3, 8.97], [-0.0, 2.91, 8.99], [1.47, 4.37, 8.97], [-0.0, 5.84, 8.98], [-0.0, 2.91, 11.07], [1.47, 4.37, 11.09], [-0.0, 5.84, 11.07], [-4.41, 7.3, 11.09], [1.47, 4.37, 13.18], [0.0, 5.84, 13.18], [-4.4, 7.3, 13.18], [0.0, 2.91, 13.18], [0.0, 5.84, 15.25], [-4.4, 7.31, 15.25], [0.0, 2.91, 15.25], [1.47, 4.38, 15.25], [-4.4, 7.31, 17.33], [0.0, 2.92, 17.33], [1.47, 4.38, 17.33], [0.0, 5.85, 17.33], [-0.01, 2.92, 19.4], [1.46, 4.39, 19.41], [0.0, 5.86, 19.43], [-4.4, 7.32, 19.38], [1.44, 4.41, 21.51], [0.01, 5.9, 21.55], [-4.4, 7.33, 21.42], [-0.02, 2.92, 21.46], [-5.81, 5.84, 23.51], [-4.4, 7.33, 23.39], [-0.03, 2.87, 23.5], [1.37, 4.36, 23.54], [-0.0, 11.7, 6.87], [1.47, 7.3, 6.85], [-0.0, 8.77, 6.87], [1.47, 10.24, 6.85], [1.47, 7.3, 8.97], [-0.0, 8.77, 8.99], [1.47, 10.23, 8.97], [-0.0, 11.7, 8.98], [-0.0, 8.77, 11.07], [1.47, 10.23, 11.09], [-0.0, 11.7, 11.07], [1.47, 7.3, 11.09], [1.47, 10.23, 13.18], [0.0, 11.7, 13.18], [1.47, 7.3, 13.18], [0.0, 8.77, 13.18], [0.0, 11.7, 15.25], [1.47, 7.31, 15.25], [0.0, 8.77, 15.25], [1.47, 10.24, 15.25], [1.47, 7.31, 17.33], [0.0, 8.78, 17.33], [1.47, 10.24, 17.33], [0.0, 11.71, 17.33], [0.01, 8.78, 19.43], [1.47, 10.24, 19.41], [0.0, 11.71, 19.4], [1.47, 7.32, 19.44], [1.5, 10.24, 21.51], [0.01, 11.7, 21.46], [1.47, 7.33, 21.56], [0.04, 8.78, 21.56], [-0.09, 5.85, 23.71], [1.47, 7.32, 23.91], [-0.01, 8.88, 23.71], [-4.31, 4.44, 23.55], [-2.94, 5.84, 6.87], [4.4, 7.3, 6.85], [2.93, 8.77, 6.87], [-1.47, 4.37, 6.85], [4.4, 7.3, 8.97], [2.93, 8.77, 8.99], [-1.47, 4.37, 8.97], [-2.94, 5.84, 8.98], [2.94, 8.77, 11.07], [-1.47, 4.37, 11.09], [-2.94, 5.84, 11.07], [4.4, 7.3, 11.09], [-1.47, 4.37, 13.18], [-2.94, 5.84, 13.18], [4.4, 7.3, 13.18], [2.94, 8.77, 13.18], [-2.94, 5.84, 15.25], [4.4, 7.31, 15.25], [2.94, 8.77, 15.25], [-1.47, 4.38, 15.25], [4.4, 7.31, 17.33], [2.94, 8.78, 17.33], [-1.47, 4.38, 17.33], [-2.94, 5.85, 17.33], [2.94, 8.78, 19.43], [-1.47, 4.39, 19.41], [-2.93, 5.85, 19.4], [4.4, 7.31, 19.41], [-1.47, 4.4, 21.48], [-2.92, 5.86, 21.46], [4.39, 7.29, 21.51], [2.93, 8.75, 21.56], [2.94, 5.77, 23.7], [4.44, 7.24, 23.54], [-2.85, 2.94, 23.71], [-1.47, 4.4, 23.48], [-2.06, 8.48, 37.34], [-0.88, 6.14, 37.56], [-0.88, 6.14, 34.7], [-2.06, 8.48, 34.67], [-2.06, 8.48, 31.92], [-0.88, 6.13, 31.92], [-0.86, 6.14, 29.14], [-2.05, 8.48, 29.16], [-2.04, 8.44, 26.47], [-0.88, 6.09, 26.28], [1.47, 7.31, 37.34], [2.64, 4.96, 37.56], [2.64, 4.96, 34.7], [1.47, 7.31, 34.67], [1.47, 7.31, 31.92], [2.64, 4.96, 31.92], [2.64, 4.99, 29.14], [1.47, 7.31, 29.12], [1.47, 7.31, 25.98], [2.69, 4.96, 26.28], [-3.23, 4.97, 37.34], [-2.06, 2.62, 37.56], [-2.06, 2.62, 34.7], [-3.23, 4.96, 34.67], [-3.23, 4.96, 31.92], [-2.06, 2.62, 31.92], [-2.08, 2.62, 29.14], [-3.23, 4.96, 29.16], [-3.27, 4.95, 26.47], [-2.05, 2.67, 26.28], [0.29, 3.79, 37.34], [-4.4, 7.31, 37.56], [-4.4, 7.31, 34.7], [0.29, 3.79, 34.67], [0.29, 3.79, 31.92], [-4.4, 7.31, 31.92], [-4.4, 7.31, 29.16], [0.3, 3.79, 29.16], [0.33, 3.81, 26.48], [-4.41, 7.31, 26.33], [4.99, 6.14, 37.34], [0.29, 9.65, 37.56], [0.29, 9.65, 34.7], [4.99, 6.14, 34.67], [4.99, 6.13, 31.92], [0.29, 9.65, 31.92], [0.3, 9.63, 29.14], [4.99, 6.14, 29.16], [4.97, 6.18, 26.48], [0.25, 9.66, 26.28]], "largest_force_eV_per_A": 0.066}, "notes_on_the_results": {"warnings": ["ScAs has few states at its Fermi level, which its faces, strain or doping can therefore move, and it's calculated without spin–orbit coupling."]}, "run_times": ["structure search with the learned potential PET-MAD and D3 (194 atoms): 526 s on 16 vCPUs (AMD EPYC).", "r²SCAN+rVV10 potentials and edges of a bulk crystal in our DFT code (4 atoms): 7 s on 16 vCPUs (AMD EPYC).", "HSE06 band edges of a bulk crystal in our DFT code (4 atoms): 9 s on 16 vCPUs (AMD EPYC).", "r²SCAN+rVV10 relaxation of a slab in our DFT code, 3 runs (50 to 194 atoms): 58 to 2,549 s each on 16 vCPUs (Intel Xeon).", "r²SCAN+rVV10 single point of a slab in our DFT code (194 atoms): 1,117 s on 60 vCPUs (Intel Xeon).", "r²SCAN+rVV10 single point of a slab in our DFT code, 2 runs (50 to 144 atoms): 80 to 690 s each on 16 vCPUs (Intel Xeon)."]}